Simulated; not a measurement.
{"material": "P4/nmm SrHCl(001) on F-43m SiC(110)", "family": "junctions of semiconductors and insulators", "design": {"substrate": "SiC", "film": "SrHCl", "fit": 1}, "method": "One abrupt interface between two stoichiometric slabs in vacuum, at 0 K, with the film strained to the substrate. Indices are on the axes of each space group's standard setting. Each crystal was relaxed beforehand in r²SCAN+rVV10 in VASP. The learned potential PET-MAD ranked its faces and endings, and with D3 chose the arrangement, and but for magnetic metals and some other magnets set the film's thinning and inner displacements and each slab's far face, which DFT holds as they are. r²SCAN+rVV10 in our DFT code (PAW, 480 eV, dipole correction) relaxed up to 6 Å on each side of the interface, and the same atoms of each slab alone, for up to three pairs of endings. The values are those of the pair with the highest work of separation less the cost of its two cuts, which is the potential's less what the bare slabs gain in DFT. Band edges are those of the unstrained bulk crystals in HSE06, plus any spin–orbit shift from r²SCAN in VASP, lined up by the atoms' potentials in each slab's middle, and followed to the interface along any field there.", "check_against_measurements": {"summary": "The valence offsets were compared with published measurements on 103 pairs, whatever face was measured, and the conduction offsets on 40, many of them derived from measured gaps. They were 0.91 and 0.93 eV off (root mean square). Half of the valence offsets were within 0.38 eV, but 19 missed by over 1 eV, and the worst by 3.9 eV. Sorted afterwards, those with a face that is said to be made neutral by a partly filled plane, or with a warning of a field, did no better than predicting no change, and those with a gap of over 6 eV were about 1.2 eV off. The work and the dipole are unchecked. About a fifth of the library was added after this comparison: most of its magnets, ordered alloys and semimetals, every crystal of over 24 atoms, and those with Pr, Nd or a noble gas.", "properties": {"valence offset": {"bar": "missed, with a mean error in a change of 0.92 eV, against a bar of 0.35 and 1.76 for predicting no change", "least_change_taken_as_resolved": "0.95 eV"}, "conduction offset": {"bar": "missed, with a mean error in a change of 0.70 eV, against a bar of 0.35 and 1.42 for predicting no change", "least_change_taken_as_resolved": "0.95 eV"}}}, "known_limit": "Our DFT code often warns that a k-mesh, which is shifted off Γ, lacks the crystal's symmetry. For 107 bulk crystals with that warning, the HSE06 gaps were within 0.1 eV of VASP's. Its effect on the slabs is untested.", "warnings": ["Nothing tests how far the two crystals would react in time, or whether this interface could be grown. Other faces, endings or oxygen contents can give very different values."], "substrate": {"formula": "SiC", "space_group": "F-43m", "lattice_lengths_A": [4.35, 4.35, 4.35], "face": "(110)", "cells_in_the_ending": 1, "outer_planes_before_relaxing": "SiC, SiC at 1.5 Å", "on_the_relaxed_bare_face": "each element's outermost atom lies at a depth of 0.0 Å for C and 0.2 Å for Si", "hse06_gap_eV": 2.22, "r2scan_rvv10_gap_without_spin_orbit_coupling_eV": 1.68, "spin_orbit_coupling_included": false, "bare_ionisation_energy_eV": 6.71, "bare_electron_affinity_eV": 4.49}, "film": {"formula": "SrHCl", "space_group": "P4/nmm", "lattice_lengths_A": [4.085, 4.085, 6.942], "face": "(001)", "cells_in_the_ending": 1, "outer_planes_before_relaxing": "Cl, Sr at 1.0 Å, H₂ at 2.4 Å", "on_the_relaxed_bare_face": "each element's outermost atom lies at a depth of 0.0 Å for Cl, 1.2 Å for Sr and 2.6 Å for H", "note": "The lattice lengths are the unstrained crystal's, and the bare levels the strained film's.", "hse06_gap_eV": 5.04, "r2scan_rvv10_gap_without_spin_orbit_coupling_eV": 4.34, "spin_orbit_coupling_included": true, "bare_ionisation_energy_eV": 6.99, "bare_electron_affinity_eV": 1.95}, "fit": "5 cells of SrHCl(001) on 6 of SiC(110), with [2-10] along [001], in 80.3 Å² and 234 atoms; the film is strained by +1.0% and −4.7% in the plane and +2.4% along its normal", "values": {"valence_offset_eV": -1.11, "conduction_offset_eV": 1.71, "work_of_separation_J_per_m2": 0.27, "shortest_distance_across_A": 2.39, "interface_dipole_eV": -0.83, "alignment": "straddling (type I), with the lower conduction edge in SiC and the higher valence edge in SiC"}, "standard_errors": {}, "definitions": {"valence_offset_eV": "The film's valence edge less the substrate's.", "conduction_offset_eV": "The film's conduction edge less the substrate's.", "work_of_separation_J_per_m2": "The energy to part the interface into two relaxed slabs, with the film still strained.", "shortest_distance_across_A": "The shortest distance between an atom of the substrate and one of the film.", "interface_dipole_eV": "How far joining raises the film's levels against the substrate's, from where a common vacuum level puts them."}, "search": ["the learned potential PET-MAD, with D3's dispersion, relaxed 32 placings, and has a work of separation of 0.31 J/m² for this one", "SiC ends, before relaxing and in one cell of its face, in SiC, SiC at 1.5 Å", "SrHCl ends, before relaxing and in one cell of its face, in Cl, Sr at 1.0 Å, H₂ at 2.4 Å"], "other_endings": [], "bonding": "shortest distance across 2.39 Å (Cl–Si, the film's atom first); contacts within 1.17 times their covalent radii and 0.7 Å of both atoms' shortest: Cl–Si 2.5 per nm² at 2.39–2.44 Å", "structure": {"cell_A": [[0.0, 8.701, 0.0], [-9.228, 0.0, 0.0], [0.0, 0.0, 51.84]], "symbols": "Si C Si C Si C Si C Si C Si C Si C Si C Si C Si C Si C Si C Si C Si C Si C Si C Si C Si C Si C Si C Si C Si C Si C Si C Si C Si C Si C Si C Si C Si C Si C Si C Si C Si C Si C Si C Si C Si C Si C Si C Si C Si C Si C Si C Si C Si C Si C Si C Si C Si C Si C Si C Si C Si C Si C Si C Si C Si C Si C Si C Si C Si C Si C Si C Si C Si C Si C Si C Si C Si C Si C Si C Cl Sr H H Sr Cl Cl Sr H H Sr Cl Cl Sr H H Sr Cl Cl Sr H H Sr Cl Cl Sr H H Sr Cl Cl Sr H H Sr Cl Cl Sr H H Sr Cl Cl Sr H H Sr Cl Cl Sr H H Sr Cl Cl Sr H H Sr Cl Cl Sr H H Sr Cl Cl Sr H H Sr Cl Cl Sr H H Sr Cl Cl Sr H H Sr Cl Cl Sr H H Sr Cl", "substrate_atoms": 144, "positions_from_the_learned_potential_A": [[-4.62, 1.95, 6.84], [-6.15, 1.13, 6.61], [-6.15, 0.0, 8.08], [-4.62, 3.29, 8.11], [-4.62, 2.17, 9.68], [-6.15, 1.08, 9.66], [-6.15, 0.0, 11.2], [-4.62, 3.27, 11.2], [-4.61, 2.18, 12.74], [-6.15, 1.09, 12.74], [-6.15, 0.0, 14.28], [-4.61, 3.26, 14.28], [-4.61, 2.18, 15.81], [-6.15, 1.09, 15.81], [-6.15, 0.0, 17.35], [-4.61, 3.26, 17.35], [-4.61, 2.18, 18.89], [-6.15, 1.09, 18.88], [-6.15, 0.0, 20.4], [-4.61, 3.26, 20.43], [-4.61, 2.19, 22.01], [-6.15, 1.13, 21.97], [-6.16, 8.47, 23.2], [-4.62, 3.35, 23.44], [-4.62, 6.3, 6.84], [-6.15, 5.48, 6.61], [-6.15, 4.35, 8.08], [-4.62, 7.64, 8.11], [-4.62, 6.52, 9.68], [-6.15, 5.43, 9.66], [-6.15, 4.35, 11.2], [-4.62, 7.62, 11.2], [-4.61, 6.53, 12.74], [-6.15, 5.44, 12.74], [-6.15, 4.35, 14.28], [-4.61, 7.61, 14.28], [-4.61, 6.53, 15.81], [-6.15, 5.44, 15.81], [-6.15, 4.35, 17.35], [-4.61, 7.61, 17.35], [-4.62, 6.52, 18.89], [-6.15, 5.44, 18.9], [-6.15, 4.35, 20.43], [-4.62, 7.61, 20.43], [-4.62, 6.52, 22.01], [-6.16, 5.46, 21.99], [-6.17, 4.21, 23.38], [-4.62, 7.66, 23.5], [-1.54, 1.95, 6.84], [-3.08, 1.13, 6.61], [-3.08, 0.0, 8.08], [-1.54, 3.29, 8.11], [-1.54, 2.17, 9.68], [-3.08, 1.08, 9.66], [-3.08, 0.0, 11.2], [-1.54, 3.27, 11.2], [-1.54, 2.18, 12.74], [-3.08, 1.09, 12.74], [-3.08, 0.0, 14.28], [-1.54, 3.26, 14.28], [-1.54, 2.18, 15.81], [-3.08, 1.09, 15.81], [-3.08, 0.0, 17.35], [-1.54, 3.26, 17.35], [-1.54, 2.17, 18.88], [-3.08, 1.09, 18.88], [-3.08, 8.69, 20.4], [-1.54, 3.25, 20.41], [-1.54, 2.16, 21.97], [-3.08, 1.1, 21.97], [-3.06, 8.45, 23.21], [-1.55, 3.28, 23.43], [-1.54, 6.3, 6.84], [-3.08, 5.48, 6.61], [-3.08, 4.35, 8.08], [-1.54, 7.64, 8.11], [-1.54, 6.52, 9.68], [-3.08, 5.43, 9.66], [-3.08, 4.35, 11.2], [-1.54, 7.62, 11.2], [-1.54, 6.53, 12.74], [-3.08, 5.44, 12.74], [-3.08, 4.35, 14.28], [-1.54, 7.61, 14.28], [-1.54, 6.53, 15.81], [-3.08, 5.44, 15.81], [-3.08, 4.35, 17.35], [-1.54, 7.61, 17.35], [-1.54, 6.53, 18.89], [-3.08, 5.45, 18.88], [-3.07, 4.35, 20.39], [-1.53, 7.61, 20.43], [-1.52, 6.53, 22.0], [-3.07, 5.48, 21.95], [-3.07, 4.13, 23.18], [-1.52, 7.62, 23.49], [-7.69, 1.95, 6.84], [-0.0, 1.13, 6.61], [-0.0, 0.0, 8.08], [-7.69, 3.29, 8.11], [-7.69, 2.17, 9.68], [-0.0, 1.08, 9.66], [-0.0, 0.0, 11.2], [-7.69, 3.27, 11.2], [-7.69, 2.18, 12.74], [0.0, 1.09, 12.74], [-9.23, 0.0, 14.28], [-7.69, 3.26, 14.28], [-7.69, 2.18, 15.81], [-9.23, 1.09, 15.81], [-9.23, 0.0, 17.35], [-7.69, 3.26, 17.35], [-7.69, 2.18, 18.9], [-9.23, 1.09, 18.9], [-9.22, 8.7, 20.43], [-7.69, 3.26, 20.45], [-7.69, 2.18, 22.03], [-9.22, 1.1, 22.0], [-9.22, 8.53, 23.37], [-7.7, 3.27, 23.57], [-7.69, 6.3, 6.84], [-0.0, 5.48, 6.61], [-0.0, 4.35, 8.08], [-7.69, 7.64, 8.11], [-7.69, 6.52, 9.68], [-0.0, 5.43, 9.66], [-0.0, 4.35, 11.2], [-7.69, 7.62, 11.2], [-7.69, 6.53, 12.74], [0.0, 5.44, 12.74], [-9.23, 4.35, 14.28], [-7.69, 7.61, 14.28], [-7.69, 6.53, 15.81], [-9.23, 5.44, 15.81], [-9.23, 4.35, 17.35], [-7.69, 7.61, 17.35], [-7.69, 6.53, 18.89], [-9.23, 5.44, 18.89], [-0.0, 4.34, 20.4], [-7.69, 7.61, 20.43], [-7.69, 6.53, 22.0], [-9.22, 5.45, 21.97], [-0.0, 4.09, 23.21], [-7.68, 7.63, 23.49], [-4.05, 4.66, 45.23], [-3.13, 7.27, 44.07], [-4.98, 6.4, 42.65], [-2.21, 5.53, 42.64], [-4.06, 4.66, 41.21], [-3.12, 7.27, 40.12], [-4.05, 4.66, 38.04], [-3.13, 7.27, 36.97], [-4.97, 6.4, 35.54], [-2.2, 5.53, 35.52], [-4.05, 4.66, 34.09], [-3.12, 7.27, 33.02], [-4.05, 4.66, 30.93], [-3.14, 7.27, 29.85], [-5.06, 6.38, 28.45], [-2.17, 5.57, 28.55], [-4.0, 4.62, 27.17], [-3.12, 7.26, 26.34], [-0.36, 6.41, 45.23], [-8.67, 0.31, 44.07], [-1.29, 8.14, 42.65], [-7.75, 7.27, 42.64], [-0.37, 6.4, 41.21], [-8.66, 0.31, 40.12], [-0.36, 6.4, 38.04], [-8.66, 0.31, 36.97], [-1.28, 8.14, 35.54], [-7.74, 7.27, 35.52], [-0.36, 6.4, 34.09], [-8.66, 0.31, 33.02], [-0.36, 6.4, 30.93], [-8.63, 0.31, 29.84], [-1.21, 8.16, 28.47], [-7.74, 7.28, 28.23], [-0.41, 6.51, 26.91], [-9.08, 0.61, 25.63], [-2.21, 1.18, 45.23], [-1.28, 3.79, 44.07], [-3.13, 2.92, 42.65], [-0.36, 2.05, 42.64], [-2.21, 1.18, 41.21], [-1.28, 3.79, 40.12], [-2.2, 1.18, 38.04], [-1.28, 3.79, 36.97], [-3.13, 2.92, 35.54], [-0.36, 2.05, 35.52], [-2.2, 1.18, 34.09], [-1.28, 3.79, 33.02], [-2.2, 1.18, 30.93], [-1.22, 3.81, 29.79], [-3.15, 2.92, 28.6], [-0.29, 2.02, 28.44], [-2.26, 1.22, 27.21], [-1.3, 3.86, 26.39], [-7.74, 2.92, 45.23], [-6.82, 5.53, 44.07], [-8.67, 4.66, 42.65], [-5.9, 3.79, 42.64], [-7.75, 2.92, 41.21], [-6.82, 5.53, 40.12], [-7.74, 2.92, 38.04], [-6.82, 5.53, 36.97], [-8.66, 4.66, 35.54], [-5.89, 3.79, 35.52], [-7.74, 2.92, 34.09], [-6.82, 5.53, 33.02], [-7.74, 2.92, 30.93], [-6.84, 5.54, 29.84], [-8.56, 4.75, 28.32], [-5.95, 3.8, 28.41], [-7.71, 2.95, 26.79], [-6.35, 5.33, 25.52], [-5.9, 8.15, 45.23], [-4.97, 2.05, 44.07], [-6.82, 1.18, 42.65], [-4.06, 0.31, 42.64], [-5.9, 8.14, 41.21], [-4.97, 2.05, 40.12], [-5.89, 8.14, 38.04], [-4.97, 2.05, 36.97], [-6.82, 1.18, 35.54], [-4.05, 0.31, 35.52], [-5.89, 8.14, 34.09], [-4.97, 2.05, 33.02], [-5.89, 8.14, 30.93], [-5.04, 2.04, 29.82], [-6.89, 1.13, 28.31], [-4.11, 0.28, 28.53], [-5.85, 8.05, 26.85], [-4.91, 1.94, 26.18]], "relaxed_positions_A": [[-4.62, 1.95, 6.84], [-6.15, 1.13, 6.61], [-6.15, 0.0, 8.08], [-4.62, 3.29, 8.11], [-4.62, 2.17, 9.68], [-6.15, 1.08, 9.66], [-6.15, 0.0, 11.2], [-4.62, 3.27, 11.2], [-4.61, 2.18, 12.74], [-6.15, 1.09, 12.74], [-6.15, 0.0, 14.28], [-4.61, 3.26, 14.28], [-4.61, 2.18, 15.81], [-6.15, 1.09, 15.81], [-6.15, 0.0, 17.35], [-4.61, 3.26, 17.35], [-4.62, 2.18, 18.9], [-6.15, 1.09, 18.89], [-6.15, -0.0, 20.42], [-4.62, 3.26, 20.44], [-4.61, 2.19, 22.03], [-6.15, 1.13, 21.99], [-6.15, 8.49, 23.24], [-4.62, 3.35, 23.47], [-4.62, 6.3, 6.84], [-6.15, 5.48, 6.61], [-6.15, 4.35, 8.08], [-4.62, 7.64, 8.11], [-4.62, 6.52, 9.68], [-6.15, 5.43, 9.66], [-6.15, 4.35, 11.2], [-4.62, 7.62, 11.2], [-4.61, 6.53, 12.74], [-6.15, 5.44, 12.74], [-6.15, 4.35, 14.28], [-4.61, 7.61, 14.28], [-4.61, 6.53, 15.81], [-6.15, 5.44, 15.81], [-6.15, 4.35, 17.35], [-4.61, 7.61, 17.35], [-4.62, 6.53, 18.89], [-6.15, 5.44, 18.9], [-6.15, 4.35, 20.44], [-4.62, 7.6, 20.43], [-4.62, 6.52, 22.02], [-6.16, 5.46, 22.01], [-6.17, 4.23, 23.41], [-4.62, 7.65, 23.49], [-1.54, 1.95, 6.84], [-3.08, 1.13, 6.61], [-3.08, 0.0, 8.08], [-1.54, 3.29, 8.11], [-1.54, 2.17, 9.68], [-3.08, 1.08, 9.66], [-3.08, 0.0, 11.2], [-1.54, 3.27, 11.2], [-1.54, 2.18, 12.74], [-3.08, 1.09, 12.74], [-3.08, 0.0, 14.28], [-1.54, 3.26, 14.28], [-1.54, 2.18, 15.81], [-3.08, 1.09, 15.81], [-3.08, 0.0, 17.35], [-1.54, 3.26, 17.35], [-1.54, 2.18, 18.89], [-3.08, 1.09, 18.89], [-3.08, 8.69, 20.41], [-1.54, 3.25, 20.42], [-1.54, 2.16, 21.99], [-3.08, 1.11, 21.98], [-3.06, 8.47, 23.25], [-1.55, 3.27, 23.44], [-1.54, 6.3, 6.84], [-3.08, 5.48, 6.61], [-3.08, 4.35, 8.08], [-1.54, 7.64, 8.11], [-1.54, 6.52, 9.68], [-3.08, 5.43, 9.66], [-3.08, 4.35, 11.2], [-1.54, 7.62, 11.2], [-1.54, 6.53, 12.74], [-3.08, 5.44, 12.74], [-3.08, 4.35, 14.28], [-1.54, 7.61, 14.28], [-1.54, 6.53, 15.81], [-3.08, 5.44, 15.81], [-3.08, 4.35, 17.35], [-1.54, 7.61, 17.35], [-1.54, 6.53, 18.89], [-3.08, 5.44, 18.89], [-3.08, 4.34, 20.41], [-1.54, 7.61, 20.43], [-1.53, 6.54, 22.01], [-3.07, 5.48, 21.96], [-3.07, 4.15, 23.22], [-1.52, 7.62, 23.51], [-7.69, 1.95, 6.84], [-0.0, 1.13, 6.61], [-0.0, 0.0, 8.08], [-7.69, 3.29, 8.11], [-7.69, 2.17, 9.68], [-0.0, 1.08, 9.66], [-0.0, 0.0, 11.2], [-7.69, 3.27, 11.2], [-7.69, 2.18, 12.74], [0.0, 1.09, 12.74], [-9.23, 0.0, 14.28], [-7.69, 3.26, 14.28], [-7.69, 2.18, 15.81], [-9.23, 1.09, 15.81], [-9.23, 0.0, 17.35], [-7.69, 3.26, 17.35], [-7.69, 2.18, 18.9], [-9.23, 1.09, 18.9], [-9.23, 8.7, 20.44], [-7.69, 3.25, 20.45], [-7.7, 2.18, 22.05], [-9.23, 1.1, 22.02], [-9.22, 8.54, 23.41], [-7.7, 3.28, 23.56], [-7.69, 6.3, 6.84], [-0.0, 5.48, 6.61], [-0.0, 4.35, 8.08], [-7.69, 7.64, 8.11], [-7.69, 6.52, 9.68], [-0.0, 5.43, 9.66], [-0.0, 4.35, 11.2], [-7.69, 7.62, 11.2], [-7.69, 6.53, 12.74], [0.0, 5.44, 12.74], [-9.23, 4.35, 14.28], [-7.69, 7.61, 14.28], [-7.69, 6.53, 15.81], [-9.23, 5.44, 15.81], [-9.23, 4.35, 17.35], [-7.69, 7.61, 17.35], [-7.69, 6.53, 18.9], [-9.23, 5.44, 18.89], [-0.0, 4.34, 20.41], [-7.69, 7.61, 20.44], [-7.68, 6.53, 22.02], [-9.23, 5.46, 21.98], [-0.01, 4.12, 23.25], [-7.68, 7.63, 23.5], [-4.05, 4.66, 45.29], [-3.13, 7.27, 44.13], [-4.97, 6.4, 42.7], [-2.21, 5.53, 42.69], [-4.05, 4.66, 41.27], [-3.12, 7.26, 40.18], [-4.04, 4.66, 38.1], [-3.12, 7.27, 37.02], [-4.97, 6.4, 35.59], [-2.2, 5.52, 35.58], [-4.05, 4.66, 34.14], [-3.12, 7.26, 33.07], [-4.04, 4.66, 30.99], [-3.12, 7.26, 29.94], [-5.04, 6.35, 28.53], [-2.17, 5.56, 28.6], [-4.0, 4.6, 27.22], [-3.12, 7.24, 26.38], [-0.36, 6.4, 45.29], [-8.66, 0.31, 44.13], [-1.28, 8.14, 42.7], [-7.74, 7.27, 42.69], [-0.36, 6.4, 41.27], [-8.66, 0.3, 40.18], [-0.35, 6.4, 38.1], [-8.66, 0.31, 37.02], [-1.28, 8.14, 35.59], [-7.74, 7.26, 35.58], [-0.35, 6.4, 34.14], [-8.66, 0.3, 33.07], [-0.35, 6.4, 30.99], [-8.64, 0.3, 29.94], [-1.21, 8.17, 28.54], [-7.73, 7.27, 28.33], [-0.41, 6.49, 27.02], [-9.05, 0.59, 25.67], [-2.2, 1.18, 45.29], [-1.28, 3.79, 44.13], [-3.13, 2.92, 42.7], [-0.36, 2.05, 42.69], [-2.21, 1.18, 41.27], [-1.28, 3.78, 40.18], [-2.2, 1.17, 38.1], [-1.28, 3.79, 37.02], [-3.12, 2.92, 35.59], [-0.35, 2.04, 35.58], [-2.2, 1.17, 34.14], [-1.28, 3.78, 33.07], [-2.2, 1.17, 30.99], [-1.23, 3.79, 29.88], [-3.14, 2.91, 28.64], [-0.29, 2.01, 28.49], [-2.27, 1.21, 27.24], [-1.29, 3.87, 26.4], [-7.74, 2.92, 45.29], [-6.82, 5.53, 44.13], [-8.66, 4.66, 42.7], [-5.9, 3.79, 42.69], [-7.74, 2.92, 41.27], [-6.81, 5.52, 40.18], [-7.74, 2.92, 38.1], [-6.81, 5.53, 37.02], [-8.66, 4.66, 35.59], [-5.89, 3.78, 35.58], [-7.74, 2.91, 34.14], [-6.81, 5.52, 33.07], [-7.74, 2.92, 30.99], [-6.83, 5.52, 29.95], [-8.54, 4.73, 28.41], [-5.93, 3.79, 28.49], [-7.7, 2.93, 26.93], [-6.39, 5.32, 25.59], [-5.89, 8.14, 45.29], [-4.97, 2.05, 44.13], [-6.82, 1.18, 42.7], [-4.05, 0.31, 42.69], [-5.9, 8.14, 41.27], [-4.97, 2.04, 40.18], [-5.89, 8.14, 38.1], [-4.97, 2.05, 37.02], [-6.82, 1.18, 35.59], [-4.05, 0.3, 35.58], [-5.89, 8.14, 34.14], [-4.97, 2.04, 33.07], [-5.89, 8.14, 30.99], [-5.01, 2.04, 29.93], [-6.89, 1.12, 28.42], [-4.1, 0.28, 28.6], [-5.83, 8.05, 27.04], [-4.95, 1.91, 26.21]], "largest_force_eV_per_A": 0.052}, "run_times": ["structure search with the learned potential PET-MAD and D3 (234 atoms): 838 s on 16 vCPUs (AMD EPYC).", "r²SCAN+rVV10 potentials and edges of a bulk crystal in our DFT code, 2 runs (2 to 6 atoms): 6 s each on 16 vCPUs (AMD EPYC, Intel Xeon).", "HSE06 band edges of a bulk crystal in our DFT code, 2 runs (2 to 6 atoms): 8 to 14 s each on 16 vCPUs (Intel Xeon).", "r²SCAN+rVV10 relaxation of a slab in our DFT code, 3 runs (90 to 234 atoms): 54 to 538 s each on 16 vCPUs (AMD EPYC, Intel Xeon).", "r²SCAN+rVV10 single point of a slab in our DFT code, 3 runs (90 to 234 atoms): 23 to 162 s each on 16 vCPUs (AMD EPYC, Intel Xeon)."]}